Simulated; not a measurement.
{"film": "amorphous InGaZnO₄ of low density (5.53 g/cm³)", "defect": "one added F", "series": "Added F atoms in amorphous InGaZnO₄ of low density (5.53 g/cm³), from site to site", "method": "Plane-wave PAW DFT in our DFT code, at the one k-point (¼, ¼, ¼) and at the film's own fixed lattice. r²SCAN found the structures, with the middle of a smooth cutoff at 330 eV in the searches and then at 540 eV. HSE06, DD-PBE0 and HISS are single points at those structures, at 510 eV. DD-PBE0 has 1/ε∞ = 0.292 of exact exchange, by the film's calculated ε∞, and HISS is a double range-separated hybrid. An even number of electrons was relaxed without spin, and then tested for a lower magnetic state in r²SCAN, but not in the hybrids. \"HSE06, relaxed\" is no single point, but has each structure converged again in HSE06. At each charge DFT relaxed starting structures about the site. Where a first round of those gave a form of the wanted sort, with an even number of electrons, a learned potential proposed more. The lowest form of that sort was taken, which needn't be the lowest in the cell. Where hops were searched, it then settled, step by step, into any lower minimum that it reaches with its charge kept, either over less than 0.2 eV or, if that minimum is no hop away, by a way no higher than its lowest hop. The film wasn't annealed about it. Only the ion F⁻ was searched, between the film's atoms or in the place of an O that it pushes out. The first starts lay within about 3.5 Å of the chosen O, and were followed wherever they relaxed to. A hop moves the defect by over 1.5 Å, or changes which anions are bonded to each other. It keeps its charge all the way, and in r²SCAN has a barrier back of at least 0.15 eV. Ways on which the charge leaves for a band weren't aimed at, and don't count. A move of under 2.5 Å counts only if the ion both loses a metal and gains one. Changing places with an O was hardly searched. A hop may only cross the void that it's in, and leaving that can take several times as much, so the lowest doesn't show how mobile it is. A hop's barrier is r²SCAN's highest saddle over the start, with no zero-point energy or correction for images. Where it has several, those within 0.1 eV of that one were tested too, and some lower ones, as where its prefactor is large. Its rate adds the waiting time over any of them that lengthens the wait by a quarter or more in some method. An untested one may still be the slowest. A rate is along that one way, and counts no time in any minimum but the start. A hop's end may fall further. A single hop may be undone, so these aren't the activation energies of diffusion. Climbing-image nudged elastic bands (NEBs) ran towards the likeliest neighbouring minima. A saddle was sought at each hump, and any that converged was relaxed down both sides, until saddles, or NEBs with no hump, joined the two ends, or a few rounds had run. The lowest hops found are given, with each sort of end in turn. Rates are from harmonic transition-state theory with quantum modes and no thermal expansion, times Skodje and Truhlar's tunnelling factor for a parabolic barrier. A prefactor is one saddle's rate divided by exp(−barrier/kT), so it includes the zero-point energy, which the barrier leaves out. Every method's rate has r²SCAN's prefactor, in which any other mode within 15 cm⁻¹ of zero counts as 15. The modes are the whole cell's, at the lower cutoff. Structures and charges are r²SCAN's. A way that was still unjoined after a few rounds of NEBs was dropped, unless those put it under every joined hop, in which case more were run. In, Ga and Zn count as bonded to O, F or N within 2.65, 2.35 and 2.5 Å, and to Cl within 0.35 more. Two anions are bonded within 2.1 Å, or 2.3 with Cl. A metal's count of O leaves out an added O₂. Its bond to O is broken or made if it passes that length by 0.15 Å on both sides.", "film's_making": "The film is modelled by 8 cubic, periodic and stoichiometric cells of 168 atoms, with no surface and no hydrogen of their own. A learned potential cooled each from a melt, at 10 K/ps from 1,900 to 700 K, in a swollen box that it then released, which left it less dense, with wider voids. r²SCAN relaxed the cells to zero pressure, though a cube keeps a shear stress of about 1 GPa, and aged them: it put a vacancy (neutral, and +2) or a proton at each O, or a hydride beside each metal atom, relaxed, undid that and relaxed again, and kept any form that was over 0.04 eV lower with no O–O or metal–metal bond. A wider search can still find lower ones. A sputtered or ALD film isn't made so, and its structure may differ.", "known_errors": "At 14 sites of seven such defects in two compositions, r²SCAN's search was repeated with about twice the starts and paths. Two, of F and Cl in an O's place, found lower starts and hadn't ended. Of the others' 14 lowest barriers, eight stayed within 0.05 eV, and six fell, by 3 to 23%, so a lower hop is often missed. Converged again in cells four times as large, in r²SCAN at the lower cutoff, 13 barriers moved by 0.06 eV (root mean square; 4% of their mean), and one of them by about 20%. Another, which moves 26 atoms, didn't converge there. At the same structures, 94 r²SCAN barriers, none of them O₂'s, differed in VASP by 0.05 eV (root mean square; 4% of their mean), and the oxide ion's by 9%. Against the RPA at the same structures, 131 barriers of F, Cl, N₂ and the oxide ion differed by 8% in r²SCAN, 4% in HSE06, 5% in DD-PBE0 and 14% in HISS (root mean squares, over their mean of 1.3 eV). These defects' prefactors weren't tested, and nor was the harmonic approximation.", "lab_check": "We know of no measured barrier or rate that is surely this defect's, so these values are unchecked.", "cell": {"atoms": "In24 Ga24 Zn24 O96", "side_Å": 13.16, "film's_density_g/cm³": 5.53}, "site": "cell 4, site 86, an O that was chosen at random, apart from its cell's others", "charges": [{"charge": "−1", "start": {"it_is": "a fluoride ion", "its_anions": [{"atom": "F", "its_metals_(and_how_many_O_each_has)": "Ga at 1.94 Å (4 O), In at 2.17 Å (5 O)", "Bader_charge_e": -0.79}]}, "search": "21 relaxations at neighbouring places, 32 NEBs and 29 saddles, some of which may be the same", "hops": [{"hop": "F moves to another place", "its_move_Å": 4.77, "its_metals": {"kept": "none", "lost": "InGa", "gained": "In2Ga"}, "saddles_on_the_way": 2, "film's_change": {"furthest_move": "F by 4.77 Å", "move_over_0.5_Å": "1 F, 1 Zn and 2 O", "bonds_broken": "1 Zn–O", "bonds_made": "2 Zn–O"}, "saddle": {"its_unstable_mode_moves_most": "F", "its_anions": [{"atom": "F", "its_metals_(and_how_many_O_each_has)": "Ga at 1.99 Å (4 O), In at 2.14 Å (5 O), In at 2.32 Å (5 O)", "Bader_charge_e": -0.81}], "atoms_within_3.5_Å_of_the_moving_F_xyz": "F 0.00 0.00 0.00; Ga 0.65 1.48 -1.15; In -1.12 -1.70 0.63; In 1.37 0.42 1.83; O 1.02 2.07 0.58; O -0.74 0.70 -2.24; O 0.41 -1.39 2.14; O -0.14 -2.35 -1.15; O 2.30 0.76 -1.62; O -2.80 -0.96 -0.42; In -0.26 -1.27 -2.88; In -2.99 0.81 -1.44", "imaginary_wavenumber_cm⁻¹": 90}, "end": {"it_is": "a fluoride ion", "its_anions": [{"atom": "F", "its_metals_(and_how_many_O_each_has)": "Ga at 2.04 Å (4 O), In at 2.25 Å (5 O), In at 2.32 Å (5 O)", "Bader_charge_e": -0.8}]}, "end_over_the_start_eV": {"r²SCAN": 0.48, "HSE06": 0.5, "DD-PBE0": 0.48, "HISS": 0.36, "HSE06, relaxed": 0.51}, "barrier_eV": {"r²SCAN": 1.01, "HSE06": 1.02, "DD-PBE0": 0.97, "HISS": 0.83, "HSE06, relaxed": 1.02}, "barrier's_range_across_methods": {"eV": 0.19, "percent_of_their_mean": 20}, "zero-point_change_eV": 0.03, "rates": {"100 °C": {"prefactor_THz": 3.6, "log10_of_the_rate_per_second": {"r²SCAN": -1.1, "HSE06": -1.2, "DD-PBE0": -0.5, "HISS": 1.4, "HSE06, relaxed": -1.2}, "range_in_decades": 2.6}, "250 °C": {"prefactor_THz": 4.5, "log10_of_the_rate_per_second": {"r²SCAN": 2.9, "HSE06": 2.9, "DD-PBE0": 3.3, "HISS": 4.7, "HSE06, relaxed": 2.8}, "range_in_decades": 1.9}, "400 °C": {"prefactor_THz": 5.0, "log10_of_the_rate_per_second": {"r²SCAN": 5.1, "HSE06": 5.1, "DD-PBE0": 5.4, "HISS": 6.5, "HSE06, relaxed": 5.1}, "range_in_decades": 1.5}}}, {"hop": "F moves to another place", "its_move_Å": 3.03, "its_metals": {"kept": "Ga", "lost": "In", "gained": "GaZn"}, "saddles_on_the_way": 1, "film's_change": {"furthest_move": "F by 3.03 Å", "move_over_0.5_Å": "1 F, 1 O and 1 Zn", "bonds_broken": "1 Zn–O", "bonds_made": "2 Zn–O"}, "saddle": {"its_unstable_mode_moves_most": "F", "its_anions": [{"atom": "F", "its_metals_(and_how_many_O_each_has)": "Ga at 1.94 Å (4 O), Ga at 2.09 Å (4 O), Zn at 2.15 Å (4 O)", "Bader_charge_e": -0.8}], "atoms_within_3.5_Å_of_the_moving_F_xyz": "F 0.00 0.00 0.00; Ga -1.04 0.75 -1.46; Ga -0.27 1.44 1.50; Zn 0.96 -1.56 1.11; O -1.59 1.77 0.16; O 0.58 -0.06 2.38; O -0.06 -0.54 -2.42; O 0.10 -2.65 -0.23; O 1.29 2.33 0.97; O 2.76 -0.73 0.67; Ga 0.46 -2.23 -2.01; O -0.06 2.18 -2.14; In 2.56 0.97 2.01", "imaginary_wavenumber_cm⁻¹": 94}, "end": {"it_is": "a fluoride ion", "its_anions": [{"atom": "F", "its_metals_(and_how_many_O_each_has)": "Ga at 2.04 Å (4 O), Ga at 2.21 Å (4 O), Zn at 2.25 Å (4 O)", "Bader_charge_e": -0.82}]}, "end_over_the_start_eV": {"r²SCAN": 1.5, "HSE06": 1.48, "DD-PBE0": 1.45, "HISS": 1.37, "HSE06, relaxed": 1.49}, "barrier_eV": {"r²SCAN": 1.67, "HSE06": 1.7, "DD-PBE0": 1.7, "HISS": 1.76, "HSE06, relaxed": 1.68}, "barrier's_range_across_methods": {"eV": 0.09, "percent_of_their_mean": 5}, "zero-point_change_eV": -0.02, "rates": {"100 °C": {"prefactor_THz": 6.5, "log10_of_the_rate_per_second": {"r²SCAN": -9.7, "HSE06": -10.1, "DD-PBE0": -10.2, "HISS": -10.9, "HSE06, relaxed": -9.9}, "range_in_decades": 1.2}, "250 °C": {"prefactor_THz": 6.2, "log10_of_the_rate_per_second": {"r²SCAN": -3.3, "HSE06": -3.6, "DD-PBE0": -3.6, "HISS": -4.1, "HSE06, relaxed": -3.4}, "range_in_decades": 0.9}, "400 °C": {"prefactor_THz": 6.1, "log10_of_the_rate_per_second": {"r²SCAN": 0.3, "HSE06": 0.1, "DD-PBE0": 0.0, "HISS": -0.4, "HSE06, relaxed": 0.2}, "range_in_decades": 0.7}}}], "barriers_of_the_other_hops_that_were_found,_in_r²SCAN_at_the_lower_cutoff_eV": [1.68]}], "note_on_the_runs": "A run of rough relaxations has up to four, with the time of all and the steps of the longest.", "run_times": ["rough r²SCAN relaxations of a search, in our DFT code, 6 runs (169 atoms): 141 to 1,416 s each on 4 vCPUs (AMD EPYC, Intel Xeon).", "rough r²SCAN bands, with their saddles and descents, in our DFT code, 32 runs (169 atoms): 444 to 4,978 s each on 4 vCPUs (AMD EPYC, AMD EPYC 9755, Intel Xeon).", "r²SCAN saddle search and single point, in our DFT code, 2 runs (169 atoms): 312 to 331 s each on 8 vCPUs (AMD EPYC 9755).", "single points in HSE06, DD-PBE0, HISS, with the search for lower states, in our DFT code, 4 runs (169 atoms): 40 to 61 s each on one H100.", "HSE06 saddle search and single point, in our DFT code, 2 runs (169 atoms): 35 to 64 s each on one H100.", "r²SCAN relaxation and single point, in our DFT code, 2 runs (169 atoms): 238 to 327 s each on 8 vCPUs (AMD EPYC 9755).", "HSE06 relaxation and single point, in our DFT code, 2 runs (169 atoms): 24 to 28 s each on one H100.", "the whole cell's rough r²SCAN force constants, by finite differences, in our DFT code, 4 runs (169 atoms): 226 to 293 s each on one H100.", "single points in r²SCAN, HSE06, DD-PBE0, HISS, with the search for lower states, in our DFT code, 2 runs (169 atoms): 43 to 52 s each on one H100."]}